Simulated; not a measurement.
{"material": "Cmc2₁ BaZnF₄(010) on I-42d AgInS₂(110)", "family": "junctions of semiconductors and insulators", "design": {"substrate": "AgInS2", "film": "BaZnF4", "fit": 1}, "method": "One abrupt interface between two stoichiometric slabs in vacuum, at 0 K, with the film strained to the substrate. Indices are on the axes of each space group's standard setting. Each crystal was relaxed beforehand in r²SCAN+rVV10 in VASP. The learned potential PET-MAD ranked its faces and endings, and with D3 chose the arrangement, and but for magnetic metals and some other magnets set the film's thinning and inner displacements and each slab's far face, which DFT holds as they are. r²SCAN+rVV10 in our DFT code (PAW, 480 eV, dipole correction) relaxed up to 6 Å on each side of the interface, and the same atoms of each slab alone, for up to three pairs of endings. The values are those of the pair with the highest work of separation less the cost of its two cuts, which is the potential's less what the bare slabs gain in DFT. Band edges are those of the unstrained bulk crystals in HSE06, plus any spin–orbit shift from r²SCAN in VASP, lined up by the atoms' potentials in each slab's middle, and followed to the interface along any field there.", "check_against_measurements": {"summary": "The valence offsets were compared with published measurements on 103 pairs, whatever face was measured, and the conduction offsets on 40, many of them derived from measured gaps. They were 0.91 and 0.93 eV off (root mean square). Half of the valence offsets were within 0.38 eV, but 19 missed by over 1 eV, and the worst by 3.9 eV. Sorted afterwards, those with a face that is said to be made neutral by a partly filled plane, or with a warning of a field, did no better than predicting no change, and those with a gap of over 6 eV were about 1.2 eV off. The work and the dipole are unchecked. About a fifth of the library was added after this comparison: most of its magnets, ordered alloys and semimetals, every crystal of over 24 atoms, and those with Pr, Nd or a noble gas.", "properties": {"valence offset": {"bar": "missed, with a mean error in a change of 0.92 eV, against a bar of 0.35 and 1.76 for predicting no change", "least_change_taken_as_resolved": "0.95 eV"}, "conduction offset": {"bar": "missed, with a mean error in a change of 0.70 eV, against a bar of 0.35 and 1.42 for predicting no change", "least_change_taken_as_resolved": "0.95 eV"}}}, "known_limit": "Our DFT code often warns that a k-mesh, which is shifted off Γ, lacks the crystal's symmetry. For 107 bulk crystals with that warning, the HSE06 gaps were within 0.1 eV of VASP's. Its effect on the slabs is untested.", "warnings": ["Nothing tests how far the two crystals would react in time, or whether this interface could be grown. Other faces, endings or oxygen contents can give very different values."], "substrate": {"formula": "AgInS2", "space_group": "I-42d", "lattice_lengths_A": [5.877, 5.877, 11.228], "face": "(110)", "cells_in_the_ending": 1, "outer_planes_before_relaxing": "AgInS₂, AgInS₂ at 2.1 Å", "on_the_relaxed_bare_face": "each element's outermost atom lies at a depth of 0.0 Å for S, 1.0 Å for In and 1.0 Å for Ag", "hse06_gap_eV": 1.45, "r2scan_rvv10_gap_without_spin_orbit_coupling_eV": 0.78, "spin_orbit_coupling_included": true, "bare_ionisation_energy_eV": 6.36, "bare_electron_affinity_eV": 4.9}, "film": {"formula": "BaZnF4", "space_group": "Cmc2_1", "lattice_lengths_A": [4.213, 14.326, 5.765], "face": "(010)", "cells_in_the_ending": 1, "outer_planes_before_relaxing": "F, F at 0.4 Å, Ba at 0.8 Å, ZnF at 1.7 Å", "on_the_relaxed_bare_face": "each element's outermost atom lies at a depth of 0.0 Å for F, 0.9 Å for Ba and 1.5 Å for Zn", "note": "The lattice lengths are the unstrained crystal's, and the bare levels the strained film's.", "hse06_gap_eV": 7.17, "r2scan_rvv10_gap_without_spin_orbit_coupling_eV": 5.39, "spin_orbit_coupling_included": true, "bare_ionisation_energy_eV": 9.23, "bare_electron_affinity_eV": 2.07}, "fit": "2 cells of BaZnF₄(010) on 1 of AgInS₂(110), with [101] along [1-11], in 46.7 Å² and 116 atoms; the film is strained by −1.4% and −2.6% in the plane and +2.2% along its normal", "values": {"valence_offset_eV": -3.54, "conduction_offset_eV": 2.18, "work_of_separation_J_per_m2": 0.64, "shortest_distance_across_A": 2.22, "interface_dipole_eV": -0.66, "alignment": "straddling (type I), with the lower conduction edge in AgInS₂ and the higher valence edge in AgInS₂"}, "standard_errors": {}, "definitions": {"valence_offset_eV": "The film's valence edge less the substrate's.", "conduction_offset_eV": "The film's conduction edge less the substrate's.", "work_of_separation_J_per_m2": "The energy to part the interface into two relaxed slabs, with the film still strained.", "shortest_distance_across_A": "The shortest distance between an atom of the substrate and one of the film.", "interface_dipole_eV": "How far joining raises the film's levels against the substrate's, from where a common vacuum level puts them."}, "search": ["the learned potential PET-MAD, with D3's dispersion, relaxed 32 placings, and has a work of separation of 0.65 J/m² for this one", "AgInS₂ ends, before relaxing and in one cell of its face, in AgInS₂, AgInS₂ at 2.1 Å", "BaZnF₄ ends, before relaxing and in one cell of its face, in F, F at 0.4 Å, Ba at 0.8 Å, ZnF at 1.7 Å"], "other_endings": [], "bonding": "shortest distance across 2.22 Å (F–In, the film's atom first); contacts within 1.17 times their covalent radii and 0.7 Å of both atoms' shortest: F–In 2.1 per nm² at 2.22 Å, Ba–S 4.3 per nm² at 3.22–3.26 Å", "structure": {"cell_A": [[6.985, 0.0, 0.0], [-2.04, 6.68, 0.0], [0.0, 0.0, 57.6]], "symbols": "S Ag In S S Ag In S S Ag In S S Ag In S S Ag In S S Ag In S S Ag In S S Ag In S S Ag In S S Ag In S S Ag In S F F Ba Zn F F F F Zn Ba F F F F Ba Zn F F F F Zn Ba F F F F Ba Zn F F F F Zn Ba F F F F Ba Zn F F F F Zn Ba F F F F Ba Zn F F F F Zn Ba F F F F Ba Zn F F F F Zn Ba F F", "substrate_atoms": 44, "positions_from_the_learned_potential_A": [[2.33, 0.76, 7.0], [2.69, 2.94, 8.05], [-1.61, 6.46, 8.01], [4.9, 4.12, 7.51], [5.76, 0.76, 9.53], [3.2, 0.15, 9.28], [5.97, 3.22, 9.53], [1.25, 4.23, 9.64], [4.82, 4.1, 11.56], [-2.02, 6.64, 11.63], [2.47, 3.36, 11.61], [2.4, 0.87, 11.62], [1.37, 4.21, 13.64], [5.96, 3.34, 13.69], [3.49, 0.0, 13.69], [5.83, 0.8, 13.73], [2.34, 0.8, 15.72], [2.47, 3.34, 15.77], [6.98, 0.0, 15.77], [4.86, 4.21, 15.81], [5.88, 0.87, 17.8], [3.49, 0.0, 17.84], [5.96, 3.34, 17.84], [1.32, 4.14, 17.89], [4.81, 4.14, 19.88], [6.98, 0.0, 19.92], [2.47, 3.34, 19.92], [2.39, 0.87, 19.96], [1.37, 4.21, 21.96], [5.96, 3.34, 22.0], [3.49, 0.0, 22.0], [5.83, 0.8, 22.04], [2.33, 0.84, 24.02], [2.51, 3.39, 24.1], [6.97, 0.02, 24.09], [4.92, 4.24, 24.11], [5.71, 0.93, 26.01], [3.19, 0.15, 26.32], [-0.86, 3.37, 26.1], [1.44, 4.24, 26.25], [5.0, 4.18, 28.13], [-1.82, 6.67, 27.74], [2.77, 3.21, 28.09], [2.35, 0.91, 28.52], [4.04, 2.24, 50.6], [1.83, 3.88, 50.22], [1.71, 1.39, 49.67], [5.07, 1.48, 49.12], [1.8, 6.49, 48.9], [3.64, 2.54, 48.05], [1.32, 4.26, 47.35], [1.53, 1.52, 46.6], [2.76, 3.19, 46.42], [1.88, 6.43, 45.58], [3.97, 2.31, 45.18], [1.82, 3.88, 44.81], [5.31, 3.88, 43.32], [0.47, 2.31, 42.95], [2.9, 3.09, 42.55], [1.74, 6.53, 41.7], [5.02, 1.52, 41.55], [2.3, 0.94, 40.83], [2.52, 5.95, 39.98], [2.76, 3.19, 39.26], [3.99, 4.86, 39.11], [5.16, 1.42, 38.26], [2.73, 0.64, 37.86], [0.58, 2.21, 37.48], [4.07, 2.21, 36.0], [1.71, 3.98, 35.62], [1.68, 1.4, 35.29], [5.04, 1.55, 34.39], [1.79, 6.48, 34.16], [3.51, 2.53, 33.51], [1.22, 4.17, 32.61], [3.82, 4.96, 32.18], [2.8, 3.26, 31.82], [-0.42, 2.92, 30.74], [4.1, 2.42, 30.71], [1.99, 4.04, 29.94], [-0.47, 5.59, 50.6], [6.34, 0.54, 50.22], [4.18, 4.73, 49.67], [0.56, 4.83, 49.12], [-0.67, 3.15, 48.9], [-0.87, 5.88, 48.05], [5.84, 0.92, 47.35], [4.0, 4.86, 46.6], [-1.75, 6.54, 46.42], [-0.59, 3.09, 45.58], [-0.55, 5.65, 45.18], [6.33, 0.54, 44.81], [2.84, 0.54, 43.32], [2.95, 5.65, 42.95], [-1.61, 6.43, 42.55], [-0.73, 3.19, 41.7], [0.5, 4.86, 41.55], [4.77, 4.28, 40.83], [0.04, 2.61, 39.98], [-1.75, 6.53, 39.26], [1.52, 1.52, 39.11], [0.65, 4.76, 38.26], [5.2, 3.98, 37.86], [3.05, 5.55, 37.48], [-0.44, 5.55, 36.0], [6.22, 0.64, 35.62], [4.14, 4.77, 35.23], [0.49, 4.85, 34.37], [-0.75, 3.23, 34.3], [-0.91, 6.03, 33.48], [5.91, 1.05, 32.68], [1.59, 1.52, 31.76], [-1.81, 6.45, 31.75], [1.74, 6.57, 31.25], [-0.52, 5.44, 30.76], [6.18, 0.36, 30.15]], "relaxed_positions_A": [[2.33, 0.76, 7.0], [2.69, 2.94, 8.05], [-1.61, 6.46, 8.01], [4.9, 4.12, 7.51], [5.76, 0.76, 9.53], [3.2, 0.15, 9.28], [5.97, 3.22, 9.53], [1.25, 4.23, 9.64], [4.82, 4.1, 11.56], [-2.02, 6.64, 11.63], [2.47, 3.36, 11.61], [2.4, 0.87, 11.62], [1.37, 4.21, 13.64], [5.96, 3.34, 13.69], [3.49, 0.0, 13.69], [5.83, 0.8, 13.73], [2.34, 0.8, 15.72], [2.47, 3.34, 15.77], [6.98, 0.0, 15.77], [4.86, 4.21, 15.81], [5.88, 0.87, 17.8], [3.49, 0.0, 17.84], [5.96, 3.34, 17.84], [1.32, 4.14, 17.89], [4.81, 4.14, 19.88], [6.98, 0.0, 19.92], [2.47, 3.34, 19.92], [2.39, 0.87, 19.96], [1.37, 4.21, 21.96], [5.96, 3.34, 22.0], [3.49, 0.0, 22.0], [5.83, 0.8, 22.04], [2.33, 0.82, 24.04], [2.5, 3.38, 24.09], [6.98, 0.02, 24.08], [4.9, 4.23, 24.11], [5.72, 0.92, 26.02], [3.2, 0.15, 26.35], [-0.87, 3.37, 26.09], [1.43, 4.24, 26.26], [5.01, 4.18, 28.15], [-1.79, 6.67, 27.72], [2.78, 3.2, 28.07], [2.36, 0.91, 28.56], [4.04, 2.24, 50.59], [1.83, 3.88, 50.22], [1.71, 1.38, 49.66], [5.07, 1.48, 49.12], [1.8, 6.48, 48.89], [3.64, 2.54, 48.04], [1.32, 4.26, 47.34], [1.53, 1.52, 46.6], [2.76, 3.19, 46.41], [1.88, 6.42, 45.57], [3.97, 2.31, 45.18], [1.82, 3.88, 44.8], [5.31, 3.88, 43.32], [0.47, 2.31, 42.94], [2.9, 3.08, 42.54], [1.74, 6.53, 41.69], [5.02, 1.52, 41.54], [2.3, 0.94, 40.82], [2.52, 5.95, 39.97], [2.76, 3.19, 39.25], [3.99, 4.85, 39.1], [5.16, 1.41, 38.25], [2.73, 0.64, 37.85], [0.58, 2.21, 37.48], [4.07, 2.21, 35.99], [1.71, 3.98, 35.62], [1.67, 1.41, 35.25], [5.04, 1.54, 34.38], [1.79, 6.49, 34.16], [3.51, 2.54, 33.52], [1.22, 4.15, 32.62], [3.82, 4.96, 32.2], [2.8, 3.25, 31.81], [-0.39, 2.89, 30.69], [4.13, 2.4, 30.75], [2.01, 4.04, 29.97], [-0.47, 5.58, 50.59], [6.34, 0.54, 50.22], [4.18, 4.72, 49.66], [0.56, 4.82, 49.12], [-0.67, 3.14, 48.89], [-0.87, 5.88, 48.04], [5.84, 0.92, 47.34], [4.0, 4.86, 46.6], [-1.75, 6.53, 46.41], [-0.59, 3.08, 45.57], [-0.55, 5.65, 45.18], [6.33, 0.54, 44.8], [2.84, 0.54, 43.32], [2.95, 5.65, 42.94], [-1.61, 6.42, 42.54], [-0.73, 3.19, 41.69], [0.5, 4.86, 41.54], [4.77, 4.28, 40.82], [0.04, 2.61, 39.97], [-1.75, 6.53, 39.25], [1.52, 1.51, 39.1], [0.65, 4.75, 38.25], [5.2, 3.98, 37.85], [3.05, 5.55, 37.48], [-0.44, 5.55, 35.99], [6.22, 0.64, 35.62], [4.13, 4.76, 35.2], [0.49, 4.84, 34.36], [-0.75, 3.22, 34.34], [-0.92, 6.01, 33.49], [5.92, 1.04, 32.68], [1.6, 1.5, 31.78], [-1.8, 6.43, 31.75], [1.76, 6.55, 31.24], [-0.51, 5.41, 30.79], [6.18, 0.34, 30.17]], "largest_force_eV_per_A": 0.041}, "run_times": ["structure search with the learned potential PET-MAD and D3 (116 atoms): 238 s on 16 vCPUs (Intel Xeon).", "r²SCAN+rVV10 potentials and edges of a bulk crystal in our DFT code, 2 runs (8 to 12 atoms): 6 to 7 s each on 16 vCPUs (AMD EPYC).", "HSE06 band edges of a bulk crystal in our DFT code, 2 runs (8 to 12 atoms): 20 to 31 s each on 16 vCPUs (AMD EPYC, Intel Xeon).", "r²SCAN+rVV10 relaxation of a slab in our DFT code, 3 runs (44 to 116 atoms): 86 to 536 s each on 16 vCPUs (AMD EPYC, Intel Xeon).", "r²SCAN+rVV10 single point of a slab in our DFT code, 3 runs (44 to 116 atoms): 25 to 254 s each on 16 vCPUs (AMD EPYC, Intel Xeon)."]}